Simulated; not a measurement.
{"material": "F-43m SiGe(110) on P6₃/mmc AgCoO₂(10-10)", "family": "junctions of semiconductors and insulators", "design": {"substrate": "AgCoO2", "film": "SiGe", "fit": 1}, "method": "One abrupt interface between two stoichiometric slabs in vacuum, at 0 K, with the film strained to the substrate. Indices are on the axes of each space group's standard setting. Each crystal was relaxed beforehand in r²SCAN+rVV10 in VASP. The learned potential PET-MAD ranked its faces and endings, and with D3 chose the arrangement, and but for magnetic metals and some other magnets set the film's thinning and inner displacements and each slab's far face, which DFT holds as they are. r²SCAN+rVV10 in our DFT code (PAW, 480 eV, dipole correction) relaxed up to 6 Å on each side of the interface, and the same atoms of each slab alone, for up to three pairs of endings. The values are those of the pair with the highest work of separation less the cost of its two cuts, which is the potential's less what the bare slabs gain in DFT. Band edges are those of the unstrained bulk crystals in HSE06, plus any spin–orbit shift from r²SCAN in VASP, lined up by the atoms' potentials in each slab's middle, and followed to the interface along any field there.", "check_against_measurements": {"summary": "The valence offsets were compared with published measurements on 103 pairs, whatever face was measured, and the conduction offsets on 40, many of them derived from measured gaps. They were 0.91 and 0.93 eV off (root mean square). Half of the valence offsets were within 0.38 eV, but 19 missed by over 1 eV, and the worst by 3.9 eV. Sorted afterwards, those with a face that is said to be made neutral by a partly filled plane, or with a warning of a field, did no better than predicting no change, and those with a gap of over 6 eV were about 1.2 eV off. The work and the dipole are unchecked. About a fifth of the library was added after this comparison: most of its magnets, ordered alloys and semimetals, every crystal of over 24 atoms, and those with Pr, Nd or a noble gas.", "properties": {"valence offset": {"bar": "missed, with a mean error in a change of 0.92 eV, against a bar of 0.35 and 1.76 for predicting no change", "least_change_taken_as_resolved": "0.95 eV"}, "conduction offset": {"bar": "missed, with a mean error in a change of 0.70 eV, against a bar of 0.35 and 1.42 for predicting no change", "least_change_taken_as_resolved": "0.95 eV"}}}, "known_limit": "Our DFT code often warns that a k-mesh, which is shifted off Γ, lacks the crystal's symmetry. For 107 bulk crystals with that warning, the HSE06 gaps were within 0.1 eV of VASP's. Its effect on the slabs is untested.", "warnings": ["Nothing tests how far the two crystals would react in time, or whether this interface could be grown. Other faces, endings or oxygen contents can give very different values."], "substrate": {"formula": "AgCoO2", "space_group": "P6_3/mmc", "lattice_lengths_A": [2.853, 2.853, 12.242], "face": "(10-10)", "cells_in_the_ending": 1, "outer_planes_before_relaxing": "AgO₂, Co₂ at 0.8 Å, AgO₂ at 1.6 Å, AgO₂ at 2.5 Å", "on_the_relaxed_bare_face": "each element's outermost atom lies at a depth of 0.0 Å for Ag, 0.1 Å for O and 0.9 Å for Co", "hse06_gap_eV": 2.8, "r2scan_rvv10_gap_without_spin_orbit_coupling_eV": 1.12, "spin_orbit_coupling_included": true, "bare_ionisation_energy_eV": 6.59, "bare_electron_affinity_eV": 3.8}, "film": {"formula": "SiGe", "space_group": "F-43m", "lattice_lengths_A": [5.53, 5.53, 5.53], "face": "(110)", "cells_in_the_ending": 1, "outer_planes_before_relaxing": "SiGe, SiGe at 2.0 Å", "on_the_relaxed_bare_face": "each element's outermost atom lies at a depth of 0.0 Å for Ge and 0.7 Å for Si", "note": "The lattice lengths are the unstrained crystal's, and the bare levels the strained film's.", "hse06_gap_eV": 1.01, "r2scan_rvv10_gap_without_spin_orbit_coupling_eV": 0.72, "spin_orbit_coupling_included": true, "bare_ionisation_energy_eV": 5.28, "bare_electron_affinity_eV": 4.27}, "fit": "3 cells of SiGe(110) on 2 of AgCoO₂(10-10), with [001] along [1-210], in 69.9 Å² and 222 atoms; the film is strained by +4.3% and +3.2% in the plane and −1.7% along its normal", "values": {"valence_offset_eV": 1.42, "conduction_offset_eV": -0.37, "work_of_separation_J_per_m2": 1.67, "shortest_distance_across_A": 1.7, "interface_dipole_eV": 0.11, "alignment": "straddling (type I), with the lower conduction edge in SiGe and the higher valence edge in SiGe"}, "standard_errors": {}, "definitions": {"valence_offset_eV": "The film's valence edge less the substrate's.", "conduction_offset_eV": "The film's conduction edge less the substrate's.", "work_of_separation_J_per_m2": "The energy to part the interface into two relaxed slabs, with the film still strained.", "shortest_distance_across_A": "The shortest distance between an atom of the substrate and one of the film.", "interface_dipole_eV": "How far joining raises the film's levels against the substrate's, from where a common vacuum level puts them."}, "search": ["the learned potential PET-MAD, with D3's dispersion, relaxed 32 placings, and has a work of separation of 1.66 J/m² for this one", "AgCoO₂ ends, before relaxing and in one cell of its face, in AgO₂, Co₂ at 0.8 Å, AgO₂ at 1.6 Å, AgO₂ at 2.5 Å", "SiGe ends, before relaxing and in one cell of its face, in SiGe, SiGe at 2.0 Å", "the far face of SiGe, away from the interface, is capped with hydrogen, which the count of atoms includes"], "other_endings": [], "bonding": "shortest distance across 1.70 Å (Si–O, the film's atom first); contacts within 1.17 times their covalent radii and 0.7 Å of both atoms' shortest: Si–O 2.9 per nm² at 1.70 Å, Ge–Co 2.9 per nm² at 2.44 Å, Si–Ag 1.4 per nm² at 2.57 Å, Ge–Ag 2.9 per nm² at 2.61–2.73 Å", "structure": {"cell_A": [[5.706, 0.0, 0.0], [0.0, 12.242, 0.0], [0.0, 0.0, 60.48]], "symbols": "Ag O O Co Co Ag O O Ag O O Co Co Ag O O Ag O O Co Co Ag O O Ag O O Co Co Ag O O Ag O O Co Co Ag O O Ag O O Co Co Ag O O Ag O O Co Co Ag O O Ag O O Co Co Ag O O Ag O O Co Co Ag O O Ag O O Co Co Ag O O Ag O O Co Co Ag O O Ag O O Co Co Ag O O Ag O O Co Co Ag O O Ag O O Co Co Ag O O Ag O O Co Co Ag O O Ag O O Co Co Ag O O Ag O O Co Co Ag O O Ag O O Co Co Ag O O Ge Si Ge Si Ge Si Ge Si Ge Si Ge Si Ge Si Ge Si Ge Si Ge Si Ge Si Ge Si H H Ge Si Ge Si Ge Si Ge Si Ge Si Ge Si Ge Si Ge Si Ge Si Ge Si Ge Si Ge Si H H Ge Si Ge Si Ge Si Ge Si Ge Si Ge Si Ge Si Ge Si Ge Si Ge Si Ge Si Ge Si H H", "substrate_atoms": 144, "positions_from_the_learned_potential_A": [[1.43, 3.07, 7.62], [1.42, 0.99, 7.7], [1.43, 5.14, 7.7], [5.7, 0.13, 8.49], [0.0, 6.0, 8.49], [1.43, 9.18, 9.21], [1.42, 11.29, 9.24], [1.43, 7.08, 9.24], [0.0, 3.06, 10.08], [5.71, 0.92, 10.15], [0.0, 5.2, 10.14], [1.42, 12.21, 10.93], [1.43, 6.15, 10.93], [0.0, 9.18, 11.72], [0.0, 11.28, 11.75], [0.0, 7.09, 11.76], [1.43, 3.06, 12.56], [1.43, 0.94, 12.57], [1.43, 5.18, 12.57], [0.0, 0.0, 13.39], [0.0, 6.12, 13.39], [1.43, 9.18, 14.22], [1.43, 11.28, 14.22], [1.43, 7.08, 14.22], [0.0, 3.06, 15.04], [0.0, 0.96, 15.04], [0.0, 5.16, 15.04], [1.43, 0.0, 15.86], [1.43, 6.12, 15.86], [2.85, 9.18, 16.69], [2.85, 11.28, 16.69], [2.85, 7.08, 16.69], [1.43, 3.06, 17.51], [1.43, 0.96, 17.51], [1.43, 5.16, 17.51], [0.0, 0.0, 18.33], [0.0, 6.12, 18.33], [1.43, 9.18, 19.16], [1.43, 11.28, 19.16], [1.43, 7.08, 19.16], [0.0, 3.06, 19.98], [0.0, 0.96, 19.98], [0.0, 5.16, 19.98], [1.43, 0.0, 20.8], [1.43, 6.12, 20.8], [2.85, 9.18, 21.63], [2.85, 11.28, 21.63], [2.85, 7.08, 21.63], [1.43, 3.06, 22.45], [1.43, 0.96, 22.45], [1.43, 5.16, 22.45], [0.0, 0.0, 23.28], [0.0, 6.12, 23.28], [1.43, 9.18, 24.05], [1.43, 11.29, 24.09], [1.43, 7.07, 24.09], [0.0, 3.06, 24.99], [0.0, 0.96, 24.93], [0.0, 5.16, 24.93], [1.44, 0.01, 25.74], [1.43, 6.11, 25.74], [2.87, 9.18, 26.43], [2.85, 11.27, 26.53], [2.85, 7.08, 26.53], [1.36, 3.06, 27.68], [1.45, 0.94, 27.41], [1.44, 5.18, 27.41], [5.68, 12.22, 28.17], [5.68, 6.13, 28.17], [1.4, 9.18, 28.72], [1.38, 11.32, 29.08], [1.38, 7.03, 29.09], [4.28, 3.07, 7.62], [4.28, 0.99, 7.7], [4.28, 5.14, 7.7], [2.85, 0.13, 8.49], [2.86, 6.0, 8.49], [4.28, 9.18, 9.21], [4.28, 11.29, 9.24], [4.28, 7.08, 9.24], [2.85, 3.06, 10.08], [2.85, 0.92, 10.15], [2.86, 5.2, 10.14], [4.28, 12.21, 10.93], [4.28, 6.15, 10.93], [2.85, 9.18, 11.72], [2.85, 11.28, 11.75], [2.86, 7.09, 11.76], [4.28, 3.06, 12.56], [4.28, 0.94, 12.57], [4.28, 5.18, 12.57], [2.85, 0.0, 13.39], [2.85, 6.12, 13.39], [4.28, 9.18, 14.22], [4.28, 11.28, 14.22], [4.28, 7.08, 14.22], [2.85, 3.06, 15.04], [2.85, 0.96, 15.04], [2.85, 5.16, 15.04], [4.28, 0.0, 15.86], [4.28, 6.12, 15.86], [5.71, 9.18, 16.69], [5.71, 11.28, 16.69], [5.71, 7.08, 16.69], [4.28, 3.06, 17.51], [4.28, 0.96, 17.51], [4.28, 5.16, 17.51], [2.85, 0.0, 18.33], [2.85, 6.12, 18.33], [4.28, 9.18, 19.16], [4.28, 11.28, 19.16], [4.28, 7.08, 19.16], [2.85, 3.06, 19.98], [2.85, 0.96, 19.98], [2.85, 5.16, 19.98], [4.28, 0.0, 20.8], [4.28, 6.12, 20.8], [5.71, 9.18, 21.63], [5.71, 11.28, 21.63], [5.71, 7.08, 21.63], [4.28, 3.06, 22.45], [4.28, 0.96, 22.45], [4.28, 5.16, 22.45], [2.85, 0.0, 23.28], [2.85, 6.12, 23.28], [4.28, 9.18, 24.03], [4.28, 11.29, 24.09], [4.28, 7.07, 24.09], [2.84, 3.06, 24.99], [2.86, 0.95, 24.93], [2.85, 5.17, 24.93], [4.28, 0.0, 25.73], [4.27, 6.12, 25.73], [5.68, 9.18, 26.43], [0.01, 11.3, 26.53], [0.01, 7.06, 26.53], [4.25, 3.06, 27.51], [4.27, 0.95, 27.39], [4.27, 5.17, 27.39], [2.9, 0.03, 28.26], [2.9, 6.08, 28.27], [4.31, 9.18, 28.89], [4.34, 11.31, 29.02], [4.33, 7.05, 29.02], [0.06, 7.14, 51.56], [4.45, 9.18, 51.57], [2.95, 5.09, 49.7], [1.58, 7.13, 49.7], [0.1, 7.13, 47.78], [4.42, 5.09, 47.78], [2.95, 5.08, 45.86], [1.56, 7.12, 45.86], [0.1, 7.12, 43.94], [4.42, 5.08, 43.94], [2.95, 5.08, 42.02], [1.56, 7.12, 42.02], [0.1, 7.12, 40.1], [4.42, 5.08, 40.09], [2.95, 5.08, 38.17], [1.56, 7.12, 38.17], [0.1, 7.12, 36.25], [4.42, 5.08, 36.25], [2.97, 5.07, 34.31], [1.56, 7.1, 34.32], [0.04, 7.07, 32.43], [4.41, 5.03, 32.35], [2.93, 4.99, 30.47], [1.72, 7.02, 30.75], [0.88, 7.14, 52.86], [3.66, 9.18, 52.84], [0.06, 11.22, 51.56], [4.45, 1.01, 51.57], [2.95, 9.17, 49.7], [1.58, 11.21, 49.7], [0.1, 11.21, 47.78], [4.42, 9.17, 47.78], [2.95, 9.17, 45.86], [1.56, 11.21, 45.86], [0.1, 11.21, 43.94], [4.42, 9.16, 43.94], [2.95, 9.17, 42.02], [1.56, 11.21, 42.02], [0.1, 11.21, 40.1], [4.42, 9.16, 40.09], [2.95, 9.17, 38.17], [1.56, 11.21, 38.17], [0.1, 11.21, 36.25], [4.42, 9.16, 36.25], [2.92, 9.17, 34.36], [1.56, 11.24, 34.32], [0.04, 11.28, 32.43], [4.55, 9.17, 32.56], [2.85, 9.18, 31.0], [1.72, 11.34, 30.75], [0.88, 11.22, 52.86], [3.66, 1.02, 52.84], [0.06, 3.06, 51.56], [4.45, 5.1, 51.57], [2.95, 1.01, 49.7], [1.58, 3.05, 49.7], [0.1, 3.05, 47.78], [4.42, 1.01, 47.78], [2.95, 1.0, 45.86], [1.56, 3.04, 45.86], [0.1, 3.04, 43.94], [4.42, 1.0, 43.94], [2.95, 1.0, 42.02], [1.56, 3.04, 42.02], [0.1, 3.04, 40.1], [4.42, 1.0, 40.09], [2.95, 1.0, 38.17], [1.56, 3.04, 38.17], [0.1, 3.04, 36.25], [4.42, 1.0, 36.25], [2.97, 1.03, 34.31], [1.56, 3.05, 34.32], [0.14, 3.05, 32.36], [4.41, 1.07, 32.35], [2.93, 1.13, 30.47], [1.49, 3.06, 30.35], [0.88, 3.06, 52.86], [3.66, 5.1, 52.84]], "relaxed_positions_A": [[1.43, 3.07, 7.62], [1.42, 0.99, 7.7], [1.43, 5.14, 7.7], [5.7, 0.13, 8.49], [0.0, 6.0, 8.49], [1.43, 9.18, 9.21], [1.42, 11.29, 9.24], [1.43, 7.08, 9.24], [0.0, 3.06, 10.08], [5.71, 0.92, 10.15], [0.0, 5.2, 10.14], [1.42, 12.21, 10.93], [1.43, 6.15, 10.93], [0.0, 9.18, 11.72], [0.0, 11.28, 11.75], [0.0, 7.09, 11.76], [1.43, 3.06, 12.56], [1.43, 0.94, 12.57], [1.43, 5.18, 12.57], [0.0, 0.0, 13.39], [0.0, 6.12, 13.39], [1.43, 9.18, 14.22], [1.43, 11.28, 14.22], [1.43, 7.08, 14.22], [0.0, 3.06, 15.04], [0.0, 0.96, 15.04], [0.0, 5.16, 15.04], [1.43, 0.0, 15.86], [1.43, 6.12, 15.86], [2.85, 9.18, 16.69], [2.85, 11.28, 16.69], [2.85, 7.08, 16.69], [1.43, 3.06, 17.51], [1.43, 0.96, 17.51], [1.43, 5.16, 17.51], [0.0, 0.0, 18.33], [0.0, 6.12, 18.33], [1.43, 9.18, 19.16], [1.43, 11.28, 19.16], [1.43, 7.08, 19.16], [0.0, 3.06, 19.98], [0.0, 0.96, 19.98], [0.0, 5.16, 19.98], [1.43, 0.0, 20.8], [1.43, 6.12, 20.8], [2.85, 9.18, 21.63], [2.85, 11.28, 21.63], [2.85, 7.08, 21.63], [1.43, 3.06, 22.45], [1.43, 0.96, 22.45], [1.43, 5.16, 22.45], [0.0, 0.0, 23.28], [0.0, 6.12, 23.28], [1.42, 9.18, 24.05], [1.42, 11.29, 24.09], [1.42, 7.08, 24.09], [-0.0, 3.06, 25.01], [0.0, 0.96, 24.93], [0.0, 5.16, 24.93], [1.44, 0.0, 25.75], [1.44, 6.12, 25.75], [2.87, 9.18, 26.44], [2.85, 11.26, 26.53], [2.85, 7.1, 26.54], [1.3, 3.06, 27.77], [1.45, 0.94, 27.39], [1.45, 5.17, 27.39], [5.68, 12.23, 28.16], [5.68, 6.13, 28.16], [1.38, 9.18, 28.72], [1.38, 11.3, 29.05], [1.38, 7.06, 29.05], [4.28, 3.07, 7.62], [4.28, 0.99, 7.7], [4.28, 5.14, 7.7], [2.85, 0.13, 8.49], [2.86, 6.0, 8.49], [4.28, 9.18, 9.21], [4.28, 11.29, 9.24], [4.28, 7.08, 9.24], [2.85, 3.06, 10.08], [2.85, 0.92, 10.15], [2.86, 5.2, 10.14], [4.28, 12.21, 10.93], [4.28, 6.15, 10.93], [2.85, 9.18, 11.72], [2.85, 11.28, 11.75], [2.86, 7.09, 11.76], [4.28, 3.06, 12.56], [4.28, 0.94, 12.57], [4.28, 5.18, 12.57], [2.85, 0.0, 13.39], [2.85, 6.12, 13.39], [4.28, 9.18, 14.22], [4.28, 11.28, 14.22], [4.28, 7.08, 14.22], [2.85, 3.06, 15.04], [2.85, 0.96, 15.04], [2.85, 5.16, 15.04], [4.28, 0.0, 15.86], [4.28, 6.12, 15.86], [5.71, 9.18, 16.69], [5.71, 11.28, 16.69], [5.71, 7.08, 16.69], [4.28, 3.06, 17.51], [4.28, 0.96, 17.51], [4.28, 5.16, 17.51], [2.85, 0.0, 18.33], [2.85, 6.12, 18.33], [4.28, 9.18, 19.16], [4.28, 11.28, 19.16], [4.28, 7.08, 19.16], [2.85, 3.06, 19.98], [2.85, 0.96, 19.98], [2.85, 5.16, 19.98], [4.28, 0.0, 20.8], [4.28, 6.12, 20.8], [5.71, 9.18, 21.63], [5.71, 11.28, 21.63], [5.71, 7.08, 21.63], [4.28, 3.06, 22.45], [4.28, 0.96, 22.45], [4.28, 5.16, 22.45], [2.85, 0.0, 23.28], [2.85, 6.12, 23.28], [4.28, 9.18, 24.03], [4.28, 11.29, 24.09], [4.28, 7.08, 24.09], [2.83, 3.06, 25.02], [2.86, 0.95, 24.93], [2.86, 5.17, 24.92], [4.28, -0.0, 25.73], [4.28, 6.12, 25.73], [5.67, 9.18, 26.44], [0.02, 11.3, 26.55], [0.02, 7.06, 26.55], [4.22, 3.06, 27.57], [4.28, 0.94, 27.38], [4.28, 5.17, 27.38], [2.91, 0.03, 28.26], [2.91, 6.09, 28.26], [4.3, 9.18, 28.92], [4.34, 11.27, 28.98], [4.34, 7.08, 28.98], [0.07, 7.15, 51.55], [4.46, 9.19, 51.56], [2.95, 5.1, 49.69], [1.58, 7.14, 49.69], [0.11, 7.14, 47.77], [4.42, 5.1, 47.78], [2.96, 5.09, 45.85], [1.57, 7.13, 45.85], [0.1, 7.13, 43.93], [4.42, 5.09, 43.93], [2.96, 5.09, 42.01], [1.57, 7.13, 42.01], [0.1, 7.13, 40.09], [4.42, 5.09, 40.09], [2.96, 5.09, 38.17], [1.57, 7.13, 38.16], [0.1, 7.13, 36.24], [4.42, 5.09, 36.24], [2.97, 5.07, 34.3], [1.56, 7.09, 34.31], [0.05, 7.07, 32.41], [4.4, 5.02, 32.33], [2.94, 4.93, 30.41], [1.73, 6.98, 30.72], [0.89, 7.15, 52.85], [3.66, 9.19, 52.83], [0.07, 11.23, 51.55], [4.46, 1.02, 51.56], [2.95, 9.18, 49.69], [1.58, 11.22, 49.69], [0.11, 11.22, 47.77], [4.42, 9.18, 47.78], [2.96, 9.18, 45.85], [1.57, 11.22, 45.85], [0.1, 11.22, 43.93], [4.42, 9.18, 43.93], [2.96, 9.18, 42.01], [1.57, 11.22, 42.01], [0.1, 11.22, 40.09], [4.42, 9.18, 40.09], [2.96, 9.18, 38.17], [1.57, 11.22, 38.16], [0.1, 11.22, 36.24], [4.42, 9.18, 36.24], [2.9, 9.18, 34.36], [1.56, 11.26, 34.31], [0.05, 11.28, 32.41], [4.55, 9.18, 32.56], [2.79, 9.18, 31.05], [1.73, 11.37, 30.72], [0.89, 11.23, 52.85], [3.66, 1.03, 52.83], [0.07, 3.07, 51.55], [4.46, 5.11, 51.56], [2.95, 1.02, 49.69], [1.58, 3.06, 49.69], [0.11, 3.06, 47.77], [4.42, 1.02, 47.78], [2.96, 1.01, 45.85], [1.57, 3.05, 45.85], [0.1, 3.05, 43.93], [4.42, 1.01, 43.93], [2.96, 1.01, 42.01], [1.57, 3.05, 42.01], [0.1, 3.05, 40.09], [4.42, 1.01, 40.09], [2.96, 1.01, 38.17], [1.57, 3.05, 38.16], [0.1, 3.05, 36.24], [4.42, 1.01, 36.24], [2.97, 1.04, 34.3], [1.56, 3.05, 34.31], [0.13, 3.06, 32.38], [4.4, 1.09, 32.33], [2.94, 1.18, 30.42], [1.38, 3.06, 30.33], [0.89, 3.07, 52.85], [3.66, 5.11, 52.83]], "largest_force_eV_per_A": 0.019}, "run_times": ["structure search with the learned potential PET-MAD and D3 (222 atoms): 341 s on 16 vCPUs (Intel Xeon).", "r²SCAN+rVV10 potentials and edges of a bulk crystal in our DFT code, 2 runs (2 to 8 atoms): 3 to 4 s each on 16 vCPUs (AMD EPYC).", "HSE06 band edges of a bulk crystal in our DFT code, 2 runs (2 to 8 atoms): 4 to 9 s each on 16 vCPUs (AMD EPYC).", "r²SCAN+rVV10 relaxation of a slab in our DFT code, 3 runs (78 to 222 atoms): 50 to 1,250 s each on 16 vCPUs (AMD EPYC, Intel Xeon).", "r²SCAN+rVV10 single point of a slab in our DFT code, 3 runs (78 to 222 atoms): 31 to 241 s each on 16 vCPUs (AMD EPYC)."]}